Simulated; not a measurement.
{"formula": "ZrTa(PO4)3", "space_group": "R3c", "property": "Bader charges", "method": {"name": "r²SCAN, with Bader's analysis of the density", "program": "our DFT code", "known_error": "In our tests on over 100 crystals, our DFT code's and VASP's mean charges of an element differed by 0.01 e in the median, and by about 0.3 e at most, in perchlorates, where our DFT code's match a calculation with all the electrons."}, "notes": ["Sites are numbered by element in the order of the structure's list, and are given only where an element's atoms differ by 0.05 e or more.", "A Bader charge is not an oxidation state: in a salt it's usually smaller, and in an alloy it also counts how the atoms share the space.", "Our own script averages the atoms' charges, and gives any maximum of the density on a bond between two like atoms of a non-metal or metalloid to those atoms.", "The values leave out spin–orbit coupling.", "The remaining notes are on the crystal's structure and ground state.", "In a wide-gap oxide of Ti, V, Nb, Ta, Mo or W, the gap in r²SCAN is typically 0 to 15% below the measured edge of absorption, by our tests.", "With spin–orbit coupling a gap in r²SCAN is usually too narrow, so it needn't be nearer the real one than the gap without."], "structure": {"cell": {"a": 8.803, "c": 22.515}, "sites": [["Zr", "6a", 0, 0, -0.0003], ["Ta", "6a", 0, 0, 0.2171], ["P", "18b", 0.0585, 0.3797, 0.2767], ["O", "18b", 0.0198, 0.1953, 0.5556], ["O", "18b", 0.047, 0.1998, 0.2671], ["O", "18b", 0.1411, 0.458, 0.6201], ["O", "18b", 0.1759, 0.466, 0.3317]], "relaxed_in": "r²SCAN", "starting_structure": "a guess, made by putting other elements into another crystal's structure, and relaxing or resizing it with learned potentials"}, "values": {"mean_charges_e": {"Zr": 2.84, "Ta": 3.18, "P": 3.93, "O": -1.48}, "charges_of_unlike_sites_e": {"O1": -1.52, "O2": -1.44, "O3": -1.51, "O4": -1.47}, "mean_basin_volumes_Å3": {"Zr": 9.9, "Ta": 9.0, "P": 2.7, "O": 16.8}}, "ground_state": {"method": "r²SCAN", "program": "our DFT code", "energy_above_hull_meV_per_atom": 0, "magnetic_order": "none"}, "notes_on_the_results": {"notes": ["The basins leave out 9% of the cell, where the density is under 0.001 electrons per bohr³."]}, "run_times": {"this_property": ["Our DFT code, r²SCAN single point with Bader charges (34 atoms, 108 k-points): 20 s on 16 vCPUs (AMD EPYC)."]}}